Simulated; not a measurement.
{"material": "I4₁/amd YSi₂(001) on Fm-3m CaTe(100)", "family": "metals on semiconductors and insulators", "design": {"substrate": "CaTe", "film": "YSi2", "fit": 1}, "method": "One abrupt interface between two stoichiometric slabs in vacuum, at 0 K, with the film strained to the substrate. Indices are on the axes of each space group's standard setting. Each crystal was relaxed beforehand in r²SCAN+rVV10 in VASP. The learned potential PET-MAD ranked its faces and endings, and with D3 chose the arrangement, and but for magnetic metals and some other magnets set the film's thinning and inner displacements and each slab's far face, which DFT holds as they are. r²SCAN+rVV10 in our DFT code (PAW, 480 eV, dipole correction) relaxed up to 6 Å on each side of the interface, and the same atoms of each slab alone, for up to three pairs of endings. The values are those of the pair with the highest work of separation less the cost of its two cuts, which is the potential's less what the bare slabs gain in DFT. Band edges are those of the unstrained bulk crystals in HSE06, plus any spin–orbit shift from r²SCAN in VASP, lined up by the atoms' potentials in each slab's middle, and followed to the interface along any field there.", "check_against_measurements": {"summary": "The barriers were compared with published measurements on 249 pairs, whatever face was measured and with a pair's two barriers related by its measured gap, and were 0.45 eV off for electrons and 0.53 for holes (root mean square), with the largest misses on wide gaps. Their differences between two substrates under one metal beat predicting none, though for electrons only narrowly without the gaps of over 5 eV, but those between two metals on one substrate didn't: they were 0.44 eV off against 0.38, though 70% of those measured at 0.2 eV or more had the right sign. The works were compared with those of 62 pairs, mostly from liquid drops on ceramics or glass and then raised by 28% (the median by which the solid metals' calculated surface energies exceed their liquids' measured surface tensions), and were 0.76 J/m² too high on average, most of all on nitrides, SiC and diamond, and their differences were worse than predicting none (1.04 against 0.54 J/m²). The dipole is unchecked. Where two metals' barriers were calculated to differ by 0.65 eV or more, the measured difference was typically a third of that, so a ranking of metals is the calculation's, and may not hold in real contacts. The 25 electron barriers that were calculated at 0.6 eV or less, with 1.5 eV or more for holes, were 0.5 eV too low on average. About a fifth of the library was added after this comparison: most of its magnets, ordered alloys and semimetals, every crystal of over 24 atoms, and those with Pr, Nd or a noble gas. Eleven electron barriers with those metals, seven of them Cr's, were then 0.77 eV off, or 0.43 without Cr on BN, which was 2.2 eV too low. Three more were stopped unfinished.", "properties": {"electron barrier": {"bar": "missed, with an error in a change of substrate of 0.63 eV, against a bar of 0.40 and 1.31 for predicting no change", "least_change_taken_as_resolved": "0.65 eV"}, "hole barrier": {"bar": "missed, with an error in a change of substrate of 0.80 eV, against a bar of 0.40 and 1.71 for predicting no change", "least_change_taken_as_resolved": "0.8 eV"}}, "failed": {"a barrier's change between two metals on one substrate": "an error of 0.44 eV, against a bar of 0.40 and 0.38 for predicting no change", "work of separation": "an error in a change of 1.04 J/m², against a bar of 0.45 and 0.54 for predicting no change"}}, "known_limit": "Against measurements of liquid metals on crystals with a gap, this method's works of separation did worse than predicting no change. They are those of ideal, clean faces, and can be many times the measured ones, above all on diamond, SiC and nitrides. Our DFT code often warns that a k-mesh, which is shifted off Γ, lacks the crystal's symmetry. For 107 bulk crystals with that warning, the HSE06 gaps were within 0.1 eV of VASP's. Its effect on the slabs is untested.", "warnings": ["Nothing tests how far the two crystals would react in time, or whether this interface could be grown. Other faces, endings or oxygen contents can give very different values."], "substrate": {"formula": "CaTe", "space_group": "Fm-3m", "lattice_lengths_A": [6.36, 6.36, 6.36], "face": "(100)", "cells_in_the_ending": 1, "outer_planes_before_relaxing": "CaTe, CaTe at 3.2 Å", "on_the_relaxed_bare_face": "each element's outermost atom lies at a depth of 0.0 Å for Te and 0.2 Å for Ca", "hse06_gap_eV": 2.02, "r2scan_rvv10_gap_without_spin_orbit_coupling_eV": 1.9, "spin_orbit_coupling_included": true, "bare_ionisation_energy_eV": 4.67, "bare_electron_affinity_eV": 2.65}, "film": {"formula": "YSi2", "space_group": "I4_1/amd", "lattice_lengths_A": [3.953, 3.953, 14.593], "face": "(001)", "cells_in_the_ending": 1, "outer_planes_before_relaxing": "Si, Y at 1.2 Å, Si at 2.4 Å", "on_the_relaxed_bare_face": "each element's outermost atom lies at a depth of 0.0 Å for Si and 1.1 Å for Y", "note": "The lattice lengths are the unstrained crystal's, and the bare levels the strained film's.", "bare_work_function_eV": 4.58}, "fit": "5 cells of YSi₂(001) on 4 of CaTe(100), with [120] along [011], in 80.9 Å² and 108 atoms; the film is strained by +1.8% and +1.8% in the plane and −2.6% along its normal", "values": {"electron_barrier_eV": 1.35, "hole_barrier_eV": 0.67, "work_of_separation_J_per_m2": 0.44, "shortest_distance_across_A": 3.02, "interface_dipole_eV": 0.58}, "standard_errors": {}, "definitions": {"electron_barrier_eV": "The substrate's conduction edge less the Fermi level.", "hole_barrier_eV": "The Fermi level less the substrate's valence edge.", "work_of_separation_J_per_m2": "The energy to part the interface into two relaxed slabs, with the film still strained.", "shortest_distance_across_A": "The shortest distance between an atom of the substrate and one of the film.", "interface_dipole_eV": "How far joining raises the film's levels against the substrate's, from where a common vacuum level puts them."}, "search": ["the learned potential PET-MAD, with D3's dispersion, relaxed 32 placings, and has a work of separation of 0.46 J/m² for this one", "CaTe ends, before relaxing and in one cell of its face, in CaTe, CaTe at 3.2 Å", "YSi₂ ends, before relaxing and in one cell of its face, in Si, Y at 1.2 Å, Si at 2.4 Å"], "other_endings": [], "bonding": "shortest distance across 3.02 Å (Si–Ca, the film's atom first); contacts within 1.17 times their covalent radii and 0.7 Å of both atoms' shortest: Si–Ca 2.5 per nm² at 3.02–3.35 Å, Y–Ca 1.2 per nm² at 4.05 Å", "structure": {"cell_A": [[8.994, 0.0, 0.0], [0.0, 8.994, 0.0], [0.0, 0.0, 44.8]], "symbols": "Ca Te Ca Te Ca Te Ca Te Ca Te Ca Te Ca Te Ca Te Ca Te Ca Te Ca Te Ca Te Ca Te Ca Te Ca Te Ca Te Ca Te Ca Te Ca Te Ca Te Ca Te Ca Te Ca Te Ca Te Si Y Si Si Y Si Si Y Si Si Y Si Si Y Si Si Y Si Si Y Si Si Y Si Si Y Si Si Y Si Si Y Si Si Y Si Si Y Si Si Y Si Si Y Si Si Y Si Si Y Si Si Y Si Si Y Si Si Y Si", "substrate_atoms": 48, "positions_from_the_learned_potential_A": [[2.25, 2.25, 6.79], [0.0, 8.99, 6.63], [0.01, 0.0, 9.83], [2.25, 2.25, 9.88], [2.25, 2.25, 13.04], [0.0, 0.0, 13.04], [0.0, 0.0, 16.22], [2.25, 2.25, 16.22], [2.25, 2.25, 19.4], [8.99, 8.99, 19.35], [8.99, 8.99, 22.48], [2.19, 2.27, 22.55], [2.25, 6.74, 6.79], [0.0, 4.5, 6.63], [0.01, 4.5, 9.83], [2.25, 6.75, 9.88], [2.25, 6.75, 13.04], [0.0, 4.5, 13.04], [0.0, 4.5, 16.22], [2.25, 6.75, 16.22], [2.26, 6.75, 19.4], [0.0, 4.5, 19.41], [8.99, 4.49, 22.69], [2.28, 6.8, 22.55], [6.75, 2.25, 6.79], [4.5, 8.99, 6.63], [4.5, 0.0, 9.83], [6.75, 2.25, 9.88], [6.75, 2.25, 13.04], [4.5, 0.0, 13.04], [4.5, 0.0, 16.22], [6.75, 2.25, 16.22], [6.74, 2.25, 19.39], [4.5, 0.0, 19.41], [4.51, 8.99, 22.7], [6.72, 2.2, 22.51], [6.75, 6.74, 6.79], [4.5, 4.5, 6.63], [4.5, 4.5, 9.83], [6.75, 6.75, 9.88], [6.75, 6.75, 13.04], [4.5, 4.5, 13.04], [4.5, 4.5, 16.22], [6.75, 6.75, 16.22], [6.74, 6.74, 19.39], [4.49, 4.5, 19.4], [4.49, 4.49, 22.6], [6.79, 6.71, 22.52], [7.23, 8.04, 38.17], [0.94, 7.14, 37.1], [7.24, 8.03, 35.89], [8.13, 6.23, 34.69], [0.04, 8.93, 33.51], [8.13, 6.24, 32.39], [0.94, 7.14, 31.2], [7.23, 8.04, 30.07], [0.95, 7.11, 28.91], [0.06, 8.94, 27.74], [8.13, 6.24, 26.47], [7.18, 3.53, 25.39], [0.04, 4.44, 38.17], [2.74, 3.54, 37.1], [0.05, 4.44, 35.89], [0.94, 2.63, 34.69], [1.84, 5.33, 33.51], [0.94, 2.64, 32.39], [2.73, 3.54, 31.2], [0.04, 4.44, 30.09], [2.72, 3.51, 28.91], [1.83, 5.3, 27.7], [0.94, 2.65, 26.4], [0.03, 8.93, 25.49], [3.64, 6.24, 38.17], [6.34, 5.34, 37.1], [3.64, 6.24, 35.89], [4.54, 4.43, 34.69], [5.43, 7.13, 33.51], [4.53, 4.44, 32.39], [6.33, 5.34, 31.2], [3.63, 6.23, 30.08], [6.34, 5.36, 28.91], [5.43, 7.16, 27.7], [4.54, 4.44, 26.6], [3.64, 1.79, 25.4], [5.43, 2.64, 38.17], [8.14, 1.74, 37.1], [5.44, 2.64, 35.89], [6.33, 0.84, 34.69], [7.23, 3.54, 33.51], [6.33, 0.84, 32.39], [8.13, 1.74, 31.2], [5.44, 2.64, 30.08], [8.13, 1.76, 28.91], [7.26, 3.58, 27.7], [6.33, 0.85, 26.48], [5.46, 7.08, 25.39], [1.84, 0.84, 38.17], [4.54, 8.94, 37.1], [1.84, 0.84, 35.89], [2.74, 8.03, 34.69], [3.63, 1.74, 33.51], [2.74, 8.04, 32.39], [4.53, 8.94, 31.2], [1.84, 0.83, 30.08], [4.53, 8.93, 28.92], [3.64, 1.71, 27.7], [2.75, 8.02, 26.43], [1.88, 5.35, 25.39]], "relaxed_positions_A": [[2.25, 2.25, 6.79], [0.0, 8.99, 6.63], [0.01, 0.0, 9.83], [2.25, 2.25, 9.88], [2.25, 2.25, 13.04], [0.0, 0.0, 13.04], [0.0, 0.0, 16.22], [2.25, 2.25, 16.22], [2.24, 2.25, 19.39], [8.99, 8.99, 19.35], [8.99, 8.99, 22.47], [2.19, 2.28, 22.56], [2.25, 6.74, 6.79], [0.0, 4.5, 6.63], [0.01, 4.5, 9.83], [2.25, 6.75, 9.88], [2.25, 6.75, 13.04], [0.0, 4.5, 13.04], [0.0, 4.5, 16.22], [2.25, 6.75, 16.22], [2.25, 6.75, 19.39], [0.0, 4.5, 19.43], [9.0, 4.49, 22.67], [2.27, 6.81, 22.58], [6.75, 2.25, 6.79], [4.5, 8.99, 6.63], [4.5, 0.0, 9.83], [6.75, 2.25, 9.88], [6.75, 2.25, 13.04], [4.5, 0.0, 13.04], [4.5, 0.0, 16.22], [6.75, 2.25, 16.22], [6.74, 2.25, 19.39], [4.5, 0.0, 19.43], [4.5, 8.99, 22.68], [6.72, 2.19, 22.56], [6.75, 6.74, 6.79], [4.5, 4.5, 6.63], [4.5, 4.5, 9.83], [6.75, 6.75, 9.88], [6.75, 6.75, 13.04], [4.5, 4.5, 13.04], [4.5, 4.5, 16.22], [6.75, 6.75, 16.22], [6.74, 6.74, 19.38], [4.49, 4.5, 19.42], [4.49, 4.5, 22.6], [6.8, 6.7, 22.54], [7.24, 8.04, 38.12], [0.95, 7.14, 37.04], [7.25, 8.03, 35.84], [8.14, 6.23, 34.63], [0.04, 8.93, 33.46], [8.14, 6.24, 32.34], [0.94, 7.14, 31.15], [7.23, 8.04, 30.04], [0.95, 7.12, 28.86], [0.05, 8.94, 27.72], [8.13, 6.24, 26.45], [7.16, 3.56, 25.36], [0.04, 4.44, 38.12], [2.74, 3.54, 37.04], [0.05, 4.44, 35.84], [0.94, 2.63, 34.63], [1.84, 5.33, 33.46], [0.94, 2.64, 32.34], [2.74, 3.54, 31.15], [0.04, 4.44, 30.05], [2.71, 3.51, 28.87], [1.83, 5.31, 27.67], [0.94, 2.64, 26.4], [0.03, 8.93, 25.48], [3.64, 6.24, 38.12], [6.34, 5.34, 37.04], [3.65, 6.23, 35.84], [4.54, 4.43, 34.63], [5.44, 7.13, 33.46], [4.54, 4.44, 32.34], [6.34, 5.34, 31.15], [3.63, 6.24, 30.04], [6.36, 5.36, 28.87], [5.45, 7.17, 27.66], [4.54, 4.44, 26.66], [3.66, 1.79, 25.38], [5.44, 2.64, 38.12], [8.14, 1.74, 37.04], [5.45, 2.64, 35.84], [6.34, 0.84, 34.63], [7.24, 3.54, 33.46], [6.34, 0.84, 32.34], [8.14, 1.74, 31.15], [5.44, 2.64, 30.04], [8.13, 1.76, 28.86], [7.25, 3.57, 27.66], [6.33, 0.85, 26.47], [5.43, 7.09, 25.37], [1.84, 0.84, 38.12], [4.54, 8.93, 37.04], [1.85, 0.84, 35.84], [2.74, 8.03, 34.63], [3.64, 1.74, 33.46], [2.74, 8.04, 32.34], [4.54, 8.93, 31.15], [1.84, 0.84, 30.03], [4.54, 8.93, 28.87], [3.61, 1.7, 27.66], [2.75, 8.02, 26.44], [1.91, 5.32, 25.37]], "largest_force_eV_per_A": 0.018}, "run_times": ["structure search with the learned potential PET-MAD and D3 (108 atoms): 95 s on 16 vCPUs (Intel Xeon).", "r²SCAN+rVV10 potentials and edges of a bulk crystal in our DFT code (2 atoms): 4 s on 16 vCPUs (AMD EPYC).", "HSE06 band edges of a bulk crystal in our DFT code (2 atoms): 4 s on 16 vCPUs (AMD EPYC).", "r²SCAN+rVV10 relaxation of a slab in our DFT code, 3 runs (48 to 108 atoms): 51 to 295 s each on 16 vCPUs (Intel Xeon).", "r²SCAN+rVV10 single point of a slab in our DFT code, 3 runs (48 to 108 atoms): 60 to 223 s each on 16 vCPUs (Intel Xeon)."]}